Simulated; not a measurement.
{"series": "Core-level shifts of the host's atoms around a guest on a site of C next to Be on a site of C in diamond", "what_changes": "the guest and the charge, and with them at times the shape or the kind of site", "about": "These values are gathered from the members' own records, and the series may have further members that aren't given here. A pair of members is compared in the methods that have both. The methods disagree on it if two put it in opposite orders, each by more than any stated margin, and it's otherwise too close to tell if one is within that margin. Signs are counted likewise. A percentage is null where the mean size is within the margin. Agreement between methods doesn't show that they're right.", "quantities": [{"quantity": "the C 1s shift of the defect's own C, or else of the one whose bonds it changes most, or if our count of bonds finds none, of the one within 5.5 Å that has the largest initial-state shift, against its own site in the perfect crystal (or, if it's on none, the mean of the sites), in eV", "methods_and_checks": ["Each is a ΔSCF shift in VASP, with a whole core hole, on r²SCAN's structure in a cell of 216 sites, and is positive for a higher binding energy. A small v is a vacancy. This method missed its lab check: r²SCAN's shifts of hosts' atoms were a mean 56% off those measured for the same bonds at surfaces, at interfaces and in films, mostly too large at charged defects and too small at neutral ones, and its shifts of guests were 89% off. That of Si–H in silicon had the wrong sign, and no metal's line was checked. With one k-point, atoms that should be alike beside a deep defect in silicon can differ in their places and shifts, and the most shifted of them is the one given. This host has shown the same error."], "members": [{"member": "Al_C–Be_C(-1)", "note": "The C is on or near a site of its own, 1.9 Å from the nearest part of the defect, and has 3 C at 1.51 to 1.52 Å and 1 Al at 1.86 Å.", "r²SCAN": -3.12, "HSE06": -3.18, "PBEsol": -3.03}, {"member": "As_C–Be_C(+1)", "note": "The C is on or near a site of its own, 1.8 Å from the nearest part of the defect, and has 3 C at 1.52 to 1.54 Å and 1 As at 1.84 Å.", "r²SCAN": 0.27, "HSE06": 0.29, "PBEsol": 0.3}, {"member": "As_C–Be_C(-1)", "note": "The C is on or near a site of its own, 1.6 Å from the nearest part of the defect, and has 3 C at 1.50 to 1.52 Å and 1 Be at 1.61 Å.", "r²SCAN": -3.14, "HSE06": -3.21, "PBEsol": -3.04}, {"member": "B_C–Be_C(-1)", "note": "The C is on or near a site of its own, 1.6 Å from the nearest part of the defect, and has 3 C at 1.50 to 1.54 Å and 1 Be at 1.60 Å.", "r²SCAN": -2.95, "HSE06": -2.99, "PBEsol": -2.87}, {"member": "Be_C–Be_C(-2)", "note": "The C is on or near a site of its own, 1.6 Å from the nearest part of the defect, and has 3 C at 1.51 to 1.53 Å and 1 Be at 1.60 Å.", "r²SCAN": -3.69, "HSE06": -3.75, "PBEsol": -3.61}], "agreement": {"margin": 0.1, "all methods": {"on_each_member's_sign": {"agree": 5, "disagree": 0}, "on_each_pair's_order": {"agree": 9, "disagree": 0, "too_close_to_tell": 1}}, "HSE06 against r²SCAN": {"on_each_member's_sign": {"agree": 5, "disagree": 0}, "on_each_pair's_order": {"agree": 9, "disagree": 0, "too_close_to_tell": 1}, "mean_difference": -0.042, "mean_absolute_difference_as_percent_of_the_mean_size": 1.9, "mean_absolute_difference_in_changes_between_members_as_percent_of_their_mean_size": 2.5}, "PBEsol against r²SCAN": {"on_each_member's_sign": {"agree": 5, "disagree": 0}, "on_each_pair's_order": {"agree": 9, "disagree": 0, "too_close_to_tell": 1}, "mean_difference": 0.076, "mean_absolute_difference_as_percent_of_the_mean_size": 2.9, "mean_absolute_difference_in_changes_between_members_as_percent_of_their_mean_size": 1.8}}}]}